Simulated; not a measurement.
{"material": "Pm-3n W(110) on Pnma Ca₂GeO₄(100)", "family": "metals on semiconductors and insulators", "design": {"substrate": "Ca2GeO4", "film": "W Pm-3n", "fit": 1}, "method": "One abrupt interface between two stoichiometric slabs in vacuum, at 0 K, with the film strained to the substrate. Indices are on the axes of each space group's standard setting. Each crystal was relaxed beforehand in r²SCAN+rVV10 in VASP. The learned potential PET-MAD ranked its faces and endings, and with D3 chose the arrangement, and but for magnetic metals and some other magnets set the film's thinning and inner displacements and each slab's far face, which DFT holds as they are. r²SCAN+rVV10 in our DFT code (PAW, 480 eV, dipole correction) relaxed up to 6 Å on each side of the interface, and the same atoms of each slab alone, for up to three pairs of endings. The values are those of the pair with the highest work of separation less the cost of its two cuts, which is the potential's less what the bare slabs gain in DFT. Band edges are those of the unstrained bulk crystals in HSE06, plus any spin–orbit shift from r²SCAN in VASP, lined up by the atoms' potentials in each slab's middle, and followed to the interface along any field there.", "check_against_measurements": {"summary": "The barriers were compared with published measurements on 249 pairs, whatever face was measured and with a pair's two barriers related by its measured gap, and were 0.45 eV off for electrons and 0.53 for holes (root mean square), with the largest misses on wide gaps. Their differences between two substrates under one metal beat predicting none, though for electrons only narrowly without the gaps of over 5 eV, but those between two metals on one substrate didn't: they were 0.44 eV off against 0.38, though 70% of those measured at 0.2 eV or more had the right sign. The works were compared with those of 62 pairs, mostly from liquid drops on ceramics or glass and then raised by 28% (the median by which the solid metals' calculated surface energies exceed their liquids' measured surface tensions), and were 0.76 J/m² too high on average, most of all on nitrides, SiC and diamond, and their differences were worse than predicting none (1.04 against 0.54 J/m²). The dipole is unchecked. Where two metals' barriers were calculated to differ by 0.65 eV or more, the measured difference was typically a third of that, so a ranking of metals is the calculation's, and may not hold in real contacts. The 25 electron barriers that were calculated at 0.6 eV or less, with 1.5 eV or more for holes, were 0.5 eV too low on average. About a fifth of the library was added after this comparison: most of its magnets, ordered alloys and semimetals, every crystal of over 24 atoms, and those with Pr, Nd or a noble gas. Eleven electron barriers with those metals, seven of them Cr's, were then 0.77 eV off, or 0.43 without Cr on BN, which was 2.2 eV too low. Three more were stopped unfinished.", "properties": {"electron barrier": {"bar": "missed, with an error in a change of substrate of 0.63 eV, against a bar of 0.40 and 1.31 for predicting no change", "least_change_taken_as_resolved": "0.65 eV"}, "hole barrier": {"bar": "missed, with an error in a change of substrate of 0.80 eV, against a bar of 0.40 and 1.71 for predicting no change", "least_change_taken_as_resolved": "0.8 eV"}}, "failed": {"a barrier's change between two metals on one substrate": "an error of 0.44 eV, against a bar of 0.40 and 0.38 for predicting no change", "work of separation": "an error in a change of 1.04 J/m², against a bar of 0.45 and 0.54 for predicting no change"}}, "known_limit": "Against measurements of liquid metals on crystals with a gap, this method's works of separation did worse than predicting no change. They are those of ideal, clean faces, and can be many times the measured ones, above all on diamond, SiC and nitrides.", "warnings": ["Only those faces of Ca₂GeO₄ that have small cells were tried, so it may have one of lower energy.", "Nothing tests how far the two crystals would react in time, or whether this interface could be grown. Other faces, endings or oxygen contents can give very different values."], "caution": "Some of these results are doubtful; see the notes after them.", "substrate": {"formula": "Ca2GeO4", "space_group": "Pnma", "lattice_lengths_A": [11.354, 6.769, 5.237], "face": "(100)", "cells_in_the_ending": 1, "outer_planes_before_relaxing": "Ca, O₂ at 0.6 Å, GeO at 1.4 Å, O at 2.0 Å", "on_the_relaxed_bare_face": "each element's outermost atom lies at a depth of 0.0 Å for Ca, 0.4 Å for O and 1.1 Å for Ge", "hse06_gap_eV": 5.45, "r2scan_rvv10_gap_without_spin_orbit_coupling_eV": 4.23, "spin_orbit_coupling_included": true, "bare_ionisation_energy_eV": 5.59, "bare_electron_affinity_eV": 0.13}, "film": {"formula": "W", "space_group": "Pm-3n", "lattice_lengths_A": [5.037, 5.037, 5.037], "face": "(110)", "cells_in_the_ending": 1, "outer_planes_before_relaxing": "W₂, W₂ at 0.9 Å, W₂ at 1.8 Å, W₂ at 2.7 Å", "note": "The lattice lengths are the unstrained crystal's, and the bare levels the strained film's.", "bare_work_function_eV": 4.58}, "fit": "1 cell of W(110) on 1 of Ca₂GeO₄(100), with [001] along [001], in 35.5 Å² and 88 atoms; the film is strained by +4.0% and −5.0% in the plane and +1.4% along its normal", "values": {"electron_barrier_eV": 1.44, "hole_barrier_eV": 4.01, "work_of_separation_J_per_m2": 2.01, "shortest_distance_across_A": 1.87, "interface_dipole_eV": 3.0}, "standard_errors": {}, "definitions": {"electron_barrier_eV": "The substrate's conduction edge less the Fermi level.", "hole_barrier_eV": "The Fermi level less the substrate's valence edge.", "work_of_separation_J_per_m2": "The energy to part the interface into two relaxed slabs, with the film still strained.", "shortest_distance_across_A": "The shortest distance between an atom of the substrate and one of the film.", "interface_dipole_eV": "How far joining raises the film's levels against the substrate's, from where a common vacuum level puts them."}, "search": ["the learned potential PET-MAD, with D3's dispersion, relaxed 32 placings of 2 pairs of endings, and has a work of separation of 1.83 J/m² for this one", "Ca₂GeO₄ ends, before relaxing and in one cell of its face, in Ca, O₂ at 0.6 Å, GeO at 1.4 Å, O at 2.0 Å", "W ends, before relaxing and in one cell of its face, in W₂, W₂ at 0.9 Å, W₂ at 1.8 Å, W₂ at 2.7 Å"], "other_endings": ["in the same DFT with W ending in W, W₂ at 0.9 Å, W₂ at 1.8 Å, W₂ at 2.7 Å (the cut goes through a plane of W₂, and leaves it partly filled, with W), which ranks 0.22 J/m² behind: electron barrier 1.16 eV, hole barrier 4.29 eV, dipole +2.80 eV and work of separation 1.96 J/m², with a bare work function of 4.09 eV for W and W–O nearest across (its joined cell's furthest atom, of Ca, moved 0.79 Å)"], "bonding": "shortest distance across 1.87 Å (W–O, the film's atom first); contacts within 1.17 times their covalent radii and 0.7 Å of both atoms' shortest: W–O 8.5 per nm² at 1.87–2.17 Å, W–Ge 2.8 per nm² at 2.71 Å, W–Ca 8.5 per nm² at 2.90–3.57 Å", "structure": {"cell_A": [[5.237, 0.0, 0.0], [0.0, 6.769, 0.0], [0.0, 0.0, 50.4]], "symbols": "Ca O O Ge O O Ca Ca O O Ge O O Ca Ca O O Ge O O Ca Ca O O Ge O O Ca Ca O O Ge O O Ca Ca O O Ge O O Ca Ca O O Ge O O Ca Ca O O Ge O O Ca W W W W W W W W W W W W W W W W W W W W W W W W W W W W W W W W", "substrate_atoms": 56, "positions_from_the_learned_potential_A": [[2.79, 1.69, 7.17], [3.72, 3.6, 7.55], [3.72, 6.56, 7.55], [3.05, 5.08, 8.26], [1.34, 5.08, 8.46], [1.48, 1.69, 8.86], [0.05, 6.72, 9.37], [0.05, 3.43, 9.36], [3.82, 5.07, 9.89], [4.01, 1.69, 10.38], [2.27, 1.69, 10.49], [1.5, 3.08, 11.24], [1.5, 0.3, 11.24], [2.6, 5.08, 11.83], [5.2, 1.69, 12.51], [4.11, 3.68, 13.15], [4.11, 6.48, 13.15], [4.88, 5.08, 13.92], [1.39, 5.08, 13.96], [1.11, 1.69, 14.49], [2.62, 0.0, 15.01], [2.62, 3.38, 15.01], [4.13, 5.08, 15.54], [3.85, 1.69, 16.07], [0.36, 1.69, 16.11], [1.13, 3.09, 16.88], [1.13, 0.29, 16.88], [0.04, 5.08, 17.52], [2.66, 1.69, 18.18], [3.75, 3.68, 18.83], [3.75, 6.48, 18.83], [2.98, 5.08, 19.6], [1.23, 5.08, 19.64], [1.51, 1.69, 20.16], [0.0, 0.0, 20.69], [0.0, 3.38, 20.69], [3.73, 5.08, 21.22], [4.0, 1.69, 21.75], [2.26, 1.69, 21.78], [1.49, 3.09, 22.55], [1.49, 0.29, 22.55], [2.58, 5.08, 23.2], [5.23, 1.69, 23.84], [4.11, 3.65, 24.5], [4.1, 6.5, 24.49], [4.87, 5.08, 25.2], [1.37, 5.08, 25.34], [1.06, 1.66, 25.99], [2.61, 0.02, 26.37], [2.64, 3.36, 26.36], [4.04, 5.08, 26.79], [3.87, 1.64, 27.73], [0.41, 1.7, 27.67], [1.1, 3.33, 28.09], [1.25, 0.25, 28.34], [5.14, 5.29, 28.63], [2.47, 5.79, 43.23], [5.09, 5.78, 43.23], [3.79, 3.2, 42.56], [1.15, 1.6, 42.56], [1.17, 4.08, 41.71], [3.78, 0.72, 41.71], [3.78, 4.89, 40.73], [1.16, 6.69, 40.73], [2.47, 2.4, 39.86], [5.09, 2.4, 39.86], [3.78, 6.63, 38.94], [1.16, 4.94, 38.94], [1.16, 0.71, 38.05], [3.78, 4.09, 38.05], [3.78, 1.56, 37.15], [1.16, 3.24, 37.15], [2.47, 5.79, 36.24], [5.09, 5.79, 36.24], [3.78, 3.24, 35.33], [1.16, 1.56, 35.33], [1.16, 4.09, 34.43], [3.79, 0.7, 34.44], [3.77, 4.97, 33.55], [1.18, 6.64, 33.51], [2.47, 2.36, 32.67], [5.1, 2.35, 32.66], [3.84, 6.72, 31.67], [1.06, 4.89, 31.74], [1.27, 0.58, 30.64], [3.64, 4.13, 30.92], [3.82, 1.85, 29.99], [1.14, 2.99, 30.13]], "relaxed_positions_A": [[2.79, 1.69, 7.17], [3.72, 3.6, 7.55], [3.72, 6.56, 7.55], [3.05, 5.08, 8.26], [1.34, 5.08, 8.46], [1.48, 1.69, 8.86], [0.05, 6.72, 9.37], [0.05, 3.43, 9.36], [3.82, 5.07, 9.89], [4.01, 1.69, 10.38], [2.27, 1.69, 10.49], [1.5, 3.08, 11.24], [1.5, 0.3, 11.24], [2.6, 5.08, 11.83], [5.2, 1.69, 12.51], [4.11, 3.68, 13.15], [4.11, 6.48, 13.15], [4.88, 5.08, 13.92], [1.39, 5.08, 13.96], [1.11, 1.69, 14.49], [2.62, 0.0, 15.01], [2.62, 3.38, 15.01], [4.13, 5.08, 15.54], [3.85, 1.69, 16.07], [0.36, 1.69, 16.11], [1.13, 3.09, 16.88], [1.13, 0.29, 16.88], [0.04, 5.08, 17.52], [2.66, 1.69, 18.18], [3.75, 3.68, 18.83], [3.75, 6.48, 18.83], [2.98, 5.08, 19.6], [1.23, 5.08, 19.64], [1.51, 1.69, 20.16], [0.0, 0.0, 20.69], [0.0, 3.38, 20.69], [3.73, 5.08, 21.22], [4.0, 1.69, 21.75], [2.26, 1.69, 21.78], [1.49, 3.09, 22.55], [1.49, 0.29, 22.55], [2.58, 5.08, 23.2], [5.24, 1.67, 23.9], [4.11, 3.64, 24.44], [4.1, 6.49, 24.45], [4.89, 5.06, 25.14], [1.39, 5.06, 25.22], [1.09, 1.71, 26.13], [2.5, -0.12, 26.54], [2.65, 3.39, 26.38], [4.14, 5.04, 26.72], [4.0, 1.23, 27.85], [0.5, 1.88, 27.85], [1.72, 4.49, 28.21], [1.35, 0.38, 28.54], [4.91, 5.72, 28.58], [2.72, 6.0, 43.17], [5.34, 6.0, 43.17], [4.04, 3.41, 42.5], [1.4, 1.82, 42.5], [1.41, 4.3, 41.65], [4.02, 0.94, 41.65], [4.03, 5.1, 40.67], [1.41, 6.9, 40.67], [2.72, 2.62, 39.8], [5.33, 2.62, 39.8], [4.02, 6.85, 38.88], [1.4, 5.16, 38.88], [1.41, 0.93, 37.99], [4.02, 4.31, 37.99], [4.03, 1.78, 37.09], [1.41, 3.46, 37.09], [2.72, 6.01, 36.18], [5.33, 6.0, 36.18], [4.03, 3.46, 35.27], [1.4, 1.78, 35.27], [1.4, 4.32, 34.37], [4.03, 0.93, 34.36], [4.02, 5.17, 33.46], [1.43, 6.87, 33.44], [2.68, 2.59, 32.55], [5.35, 2.58, 32.53], [4.07, 6.94, 31.63], [1.36, 5.12, 31.67], [1.45, 0.79, 30.57], [3.96, 4.27, 30.9], [3.94, 1.99, 29.88], [1.49, 3.45, 29.75]], "largest_force_eV_per_A": 0.062}, "notes_on_the_results": {"warnings": ["The joined cell has rearranged, moving an atom of O in Ca₂GeO₄ by 1.5 Å, and another search could end elsewhere.", "The crystals have begun to react or mix, and the values include that. These atoms have lost at least half of their shortest bonds to their own crystal, and are bonded to the other: 1 O of Ca₂GeO₄ (from Ge to W)."]}, "run_times": ["structure search with the learned potential PET-MAD and D3 (88 atoms): 200 s on 16 vCPUs (AMD EPYC).", "r²SCAN+rVV10 potentials and edges of a bulk crystal in our DFT code (28 atoms): 8 s on 16 vCPUs (AMD EPYC).", "HSE06 band edges of a bulk crystal in our DFT code (28 atoms): 22 s on 60 vCPUs (AMD EPYC).", "r²SCAN+rVV10 relaxation of a slab in our DFT code, 5 runs (32 to 88 atoms): 66 to 1,032 s each on 16 vCPUs (AMD EPYC).", "r²SCAN+rVV10 single point of a slab in our DFT code, 5 runs (32 to 88 atoms): 44 to 608 s each on 16 vCPUs (AMD EPYC, Intel Xeon)."]}